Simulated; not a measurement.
{"formula": "Li2PoO3", "space_group": "Cmme", "property": "effective masses", "method": {"name": "r²SCAN+rVV10 without spin–orbit coupling or phonons, as the bare bands' conductivity masses, averaged over each edge's carriers at 300 K", "program": "The DFT code and BoltzTraP2 26.3.1", "known_error": "In our tests against HSE06 with spin–orbit coupling, r²SCAN's mean masses were 8% off for the electrons of 12 semiconductors and 13% off for the holes of nine, which were mostly too light."}, "notes": ["The layers lie in the ab plane.", "A carrier's mass is the harmonic mean over directions.", "The distance to the next band is the least at one k-point, among the states within 0.1 eV of the edge.", "Spin–orbit coupling on its heavy atoms can change the masses markedly.", "Coordinates of k are in the reciprocal axes of the conventional cell.", "The remaining notes are on the crystal's structure and ground state.", "Nearly all the compounds of Po from which the hull is built are copies of like elements' compounds, so a missing competing phase is likelier than usual."], "caution": "Some of these results are doubtful; see the notes after them.", "values": {"electron_mass_mₑ": 1.1, "electron_masses_by_direction_mₑ": {"along b": 0.7, "along c": 1.1, "along a": 3.0}, "electron_mass_within_layers_mₑ": 1.1, "electron_density_of_states_mass_mₑ": 1.3, "effective_density_of_conduction_states_at_300_K_per_cm3": 3.8e+19, "conduction_bottom_at": "zone-boundary point k = (0, 1, 0)", "distance_to_the_next_conduction_band_eV": 1.86, "hole_mass_mₑ": 2.0, "hole_masses_by_direction_mₑ": {"along a": 0.88, "along c": 4.1, "along b": 8.1}, "hole_mass_within_layers_mₑ": 1.6, "hole_density_of_states_mass_mₑ": 6.4, "effective_density_of_valence_states_at_300_K_per_cm3": 4e+20, "valence_top_at": "near k = (0.28, 0, 0)", "distance_to_the_next_valence_band_eV": 0.16}, "structure": {"cell": {"a": 4.333, "b": 10.099, "c": 8.029}, "sites": [["Li", "8m", 0, 0.0918, 0.1119], ["Po", "4g", 0, 0.25, 0.7095], ["O", "4g", 0, 0.25, 0.2676], ["O", "8m", 0, 0.101, 0.8673]], "relaxed_in": "r²SCAN+rVV10", "starting_structure": "a guess, made by putting other elements into another crystal's structure, with its cell estimated from like compounds, by learned potentials and a fit to DFT's volumes"}, "ground_state": {"method": "r²SCAN+rVV10", "program": "dft", "energy_above_hull_meV_per_atom": 20, "magnetic_order": "none"}, "notes_on_the_results": {"notes": ["HSE06 puts the valence top near k = (0.4, 0.8, 0), so the holes' masses may differ from these.", "The remaining notes are on the crystal's structure and ground state.", "The crystal's relaxation began in space group C2/m with 12 atoms in the primitive cell, and ended within 0.03 Å of the higher symmetry of space group Cmme.", "The crystal lies 20 meV per atom above another structure of this formula, one built by analogy with a form of Li₂TeO₃, in space group C2/c.", "Spin–orbit coupling narrows the gap in r²SCAN+rVV10 little, if at all. In our tests on such compounds of Pb, Bi or Po, that gap was typically 20 to 30% narrower than HSE06's, which may itself be too wide."]}, "run_times": {"this_property": ["r²SCAN+rVV10 single point with band energies, 5 runs (12 atoms, 75 k-points): from 5 s (bands at 93 k-points) to 24 s (bands at 320 k-points) on 16 vCPUs, summing to 72 s.", "r²SCAN+rVV10 single point with band energies (12 atoms, 75 k-points, bands at 1 k-point): 21 s on 4 vCPUs (Intel Xeon).", "BoltzTraP2, band interpolation and Boltzmann transport (12 atoms, 5 bands, 605 irreducible k-points): 9 s on 4 vCPUs (Intel Xeon).", "Together these used 21 vCPU-minutes."]}}